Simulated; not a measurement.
{"formula": "AgPtCl6", "space_group": "C2/c", "property": "orbital make-up of the electronic states", "method": {"name": "r²SCAN+rVV10, with Löwdin's projections of the states", "program": "our DFT code", "known_error": "In our tests on 61 crystals, our DFT code and VASP agreed within 0.05 eV on a centre and 1 point on a share nine times in ten, but another choice of orbitals often changes a share by 10 to 60% of itself, and typically moves a centre by 0.1 eV, or by 0.3 for an early metal's d and 0.7 for a metal's p."}, "notes": ["Our DFT code projects the states on free atoms' orbitals, made orthogonal by Löwdin's method, and our own script averages over energy, so counts and shares are approximate.", "A shell's centre is the mean energy of the middle 80% of its filled states, over all its element's atoms, and its marks are the means around their 10% and 90% points. Its count includes its share of the bonds, so a formally empty shell has one too.", "Energies are from the Fermi level, and states are counted down to −12 eV, or −17 for Cl 3p. A shell may have gaps between its marks, so its centre is a mean and needn't be a level. Weight in a distant band can pull a mark far out, and the centre too.", "Densities of states are of both spins, and are converged to about 5%, except beside narrow peaks and in dips. Those at the Fermi level are averaged over about 0.1 eV, so beside a steep edge they take in its tail.", "The rest of the states lies in shells that aren't named, such as most elements' outer s, or in no orbital, as between the atoms. Most metals' empty p shells aren't projected on, so their neighbours' counts and shares take in part of that weight.", "These states are calculated without spin–orbit coupling, which would split Pt 5d.", "The remaining notes are on the crystal's structure and ground state.", "Without a U, r²SCAN+rVV10 can turn an insulating oxide or halide with moments into a metal.", "r²SCAN+rVV10 can give a metal moments that are too large, or that the real one lacks, and can choose the wrong order."], "caution": "The crystal's structure or ground state is in some doubt; see the notes after the results.", "structure": {"cell": {"a": 6.218, "b": 11.08, "c": 11.133, "beta": 92.28}, "sites": [["Ag", "4e", 0, 0.001, 0.25], ["Pt", "4e", 0, 0.6638, 0.25], ["Cl", "8f", 0.1531, 0.1901, 0.6327], ["Cl", "8f", 0.1565, 0.4863, 0.6323], ["Cl", "8f", 0.197, 0.163, 0.1197]], "relaxed_in": "r²SCAN+rVV10", "starting_structure": "a guess, made by putting other elements into another crystal's structure, and relaxing or resizing it with learned potentials"}, "values": {"filled_shells": {"Ag 4d": {"electrons_per_atom": 9.6, "centre_eV": -3.27, "lower_mark_eV": -4.8, "upper_mark_eV": -1.2}, "Pt 5d": {"electrons_per_atom": 8.0, "centre_eV": -4.21, "lower_mark_eV": -5.9, "upper_mark_eV": -1.1}, "Cl 3p": {"electrons_per_atom": 5.3, "centre_eV": -2.77, "lower_mark_eV": -5.5, "upper_mark_eV": -0.9}}, "states_at_the_fermi_level_per_eV_per_atom": 0.22, "mean_states_per_eV_per_atom_in_ranges_from_the_fermi_level": {"−1.5 to 0 eV": 0.95, "−0.3 to 0 eV": 0.31, "0 to 0.3 eV": 0.42, "0 to 1.5 eV": 0.084}, "shares_at_the_fermi_level_percent": {"Cl 3p": 64, "Ag 4d": 31, "Pt 5d": 4, "the rest": 1}, "states_at_the_fermi_level_per_eV_per_atom_of_its_element": {"Ag 4d": 0.54, "Pt 5d": 0.064, "Cl 3p": 0.18}}, "ground_state": {"method": "r²SCAN+rVV10", "program": "our DFT code", "energy_above_hull_meV_per_atom": 0, "magnetic_order": "antiferromagnetic"}, "notes_on_the_results": {"notes": ["Within 1.5 eV of the Fermi level the density of states, per eV and atom and averaged over about 0.1 eV, is highest (1.90) at −1.40 eV. It stays above half of that from −1.83 to −0.83 eV, which reaches beyond those 1.5 eV. Unaveraged, it is under 0.002, as in a gap or a very light band, from about +0.28 to +1.58 eV.", "The remaining notes are on the crystal's structure and ground state.", "The crystal's relaxation began in space group P-31c with 16 atoms in the primitive cell, and didn't keep that symmetry.", "Against the structure on which the magnetic orders were first compared, the lowest one's relaxation strains the crystal by up to 2.8% and shifts atoms by up to 0.11 Å.", "The ground state's Fermi level lies about 0.2 eV below a gap of about 1.4 eV, with 4 holes between them for every 32 atoms."]}, "run_times": {"this_property": ["Our DFT code, r²SCAN+rVV10 single point with density of states (32 atoms, 96 k-points, 396-point k-mesh for the density of states, spin-polarised): 2.8 min on 16 vCPUs (AMD EPYC)."]}}